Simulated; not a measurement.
{"formula": "La6CoSn2S14", "space_group": "P3", "property": "effective masses", "method": {"name": "r²SCAN without spin–orbit coupling or phonons, as the bare bands' conductivity masses, averaged over each edge's carriers at 300 K", "program": "The DFT code and BoltzTraP2 26.3.1"}, "notes": ["A carrier's mass is the harmonic mean over directions.", "The distance to the next band is the least at one k-point, among the states within 0.1 eV of the edge.", "A density-of-states mass is that of one band with both spins which would hold as many carriers.", "The moments are held in their order, which a real crystal may have lost at 300 K. Another order, even of nearly the same energy, can halve or double a heavy mass.", "Values are capped at 50 mₑ. A heavier mass is only rough, and the interpolation's noise can make it far too light.", "Coordinates of k are in the reciprocal axes of the conventional cell.", "The remaining notes are on the crystal's structure and ground state.", "r²SCAN can choose the wrong magnetic order, or give one to a crystal that really has none."], "caution": "Some of these results are doubtful; see the notes after them.", "structure": {"cell": {"a": 10.321, "c": 6.061}, "sites": [["La", "3d", 0.1334, 0.3561, 0], ["La", "3d", 0.3547, 0.2197, 0.5015], ["Co", "1a", 0, 0, 0.7809], ["Sn", "1b", "1/3", "2/3", 0.4277], ["Sn", "1c", "2/3", "1/3", 0.9226], ["S", "1b", "1/3", "2/3", 0.8155], ["S", "1c", "2/3", "1/3", 0.3107], ["S", "3d", 0.0935, 0.2397, 0.5509], ["S", "3d", 0.0911, 0.5768, 0.2638], ["S", "3d", 0.2421, 0.1507, 0.0113], ["S", "3d", 0.5173, 0.091, 0.7582]], "relaxed_in": "r²SCAN", "starting_structure": "a guess, made by putting other elements into a known structure and scaling its cell"}, "values": {"electron_mass_mₑ": "over 50", "electron_masses_by_direction_mₑ": {"in the ab plane": "over 50", "along c": "over 50"}, "electron_density_of_states_mass_mₑ": 10, "effective_density_of_conduction_states_at_300_K_per_cm3": 8.4e+20, "conduction_bottom_at": "A", "distance_to_the_next_conduction_band_of_its_spin_eV": 0.6, "distance_to_the_conduction_bottom_of_the_other_spin_eV": 0.87, "hole_mass_mₑ": 4.6, "hole_masses_by_direction_mₑ": {"in the ab plane": 5.1, "along c": 3.8}, "hole_density_of_states_mass_mₑ": 6.2, "effective_density_of_valence_states_at_300_K_per_cm3": 3.9e+20, "valence_top_at": "M", "distance_to_the_next_valence_band_of_its_spin_eV": 0.0, "distance_to_the_valence_top_of_the_other_spin_eV": 0.0}, "ground_state": {"method": "r²SCAN", "program": "dft", "energy_above_hull_meV_per_atom": 11, "magnetic_order": "ferromagnetic", "kind_of_order_is_decided_in_this_method": false}, "notes_on_the_results": {"notes": ["The conduction band comes within 0.02 eV of its bottom at M too.", "Electrons, whose edge lies at A: 140 mₑ in the ab plane and 59 along c, with a harmonic mean of 96. Their band comes within 0.02 eV of that edge at M, where the gap counts as direct. Their density-of-states mass, that of one band with both spins which would hold as many carriers as all their valleys do, is 10.4 mₑ. At the edge's own wavevector, the next band of its spin lies 0.73 eV higher. Among the states within 0.1 eV of the edge, that vertical distance falls to about 0.60 eV. The other spin's edge lies about 0.87 eV higher.", "HSE06 puts the conduction bottom near k = (0.29, 0.29, 0.01), so the electrons' masses may differ from these.", "HSE06 puts the valence top at Γ, so the holes' masses may differ from these.", "The gap of these bands, 1.40 eV, is well under HSE06's, 3.03, but HSE06 can overstate the gaps of such compounds, so either may be the nearer.", "The remaining notes are on the crystal's structure and ground state.", "The magnetic order is undecided, since the lowest states are too close to rank with confidence.", "Without a U, the gap in r²SCAN of a compound with moments on an open d shell can be several times too narrow."], "on_the_method": {"known_error": "We have no test on magnets or on bands as narrow as its electrons' and holes', whose masses depend strongly on the functional, and whose real carriers often hop as small polarons."}}, "run_times": {"this_property": ["r²SCAN single point with band energies, 5 runs (23 atoms, 72 k-points, spin-polarised): from 60 s (bands at 22 k-points) to 15 min (bands at 320 k-points) on 16 vCPUs, summing to 24 min.", "BoltzTraP2, band interpolation and Boltzmann transport (23 atoms, 11 bands, 249 irreducible k-points): 5 s on 4 vCPUs (AMD EPYC).", "Together these used 6.4 vCPU-hours."]}}